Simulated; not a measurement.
{"material": "P6₃/mmc BN(0001) on P4₂/nmc HfO₂(001)", "family": "junctions of semiconductors and insulators", "design": {"substrate": "HfO2 P4_2/nmc", "film": "BN", "fit": 1}, "method": "One abrupt interface between two stoichiometric slabs in vacuum, at 0 K, with the film strained to the substrate. Indices are on the axes of each space group's standard setting. Each crystal was relaxed beforehand in r²SCAN+rVV10 in VASP. The learned potential PET-MAD ranked its faces and endings, and with D3 chose the arrangement, and but for magnetic metals and some other magnets set the film's thinning and inner displacements and each slab's far face, which DFT holds as they are. r²SCAN+rVV10 in our DFT code (PAW, 480 eV, dipole correction) relaxed up to 6 Å on each side of the interface, and the same atoms of each slab alone, for up to three pairs of endings. The values are those of the pair with the highest work of separation less the cost of its two cuts, which is the potential's less what the bare slabs gain in DFT. Band edges are those of the unstrained bulk crystals in HSE06, plus any spin–orbit shift from r²SCAN in VASP, lined up by the atoms' potentials in each slab's middle, and followed to the interface along any field there.", "check_against_measurements": {"summary": "The valence offsets were compared with published measurements on 103 pairs, whatever face was measured, and the conduction offsets on 40, many of them derived from measured gaps. They were 0.91 and 0.93 eV off (root mean square). Half of the valence offsets were within 0.38 eV, but 19 missed by over 1 eV, and the worst by 3.9 eV. Sorted afterwards, those with a face that is said to be made neutral by a partly filled plane, or with a warning of a field, did no better than predicting no change, and those with a gap of over 6 eV were about 1.2 eV off. The work and the dipole are unchecked. About a fifth of the library was added after this comparison: most of its magnets, ordered alloys and semimetals, every crystal of over 24 atoms, and those with Pr, Nd or a noble gas.", "properties": {"valence offset": {"bar": "missed, with a mean error in a change of 0.92 eV, against a bar of 0.35 and 1.76 for predicting no change", "least_change_taken_as_resolved": "0.95 eV"}, "conduction offset": {"bar": "missed, with a mean error in a change of 0.70 eV, against a bar of 0.35 and 1.42 for predicting no change", "least_change_taken_as_resolved": "0.95 eV"}}}, "warnings": ["Nothing tests how far the two crystals would react in time, or whether this interface could be grown. Other faces, endings or oxygen contents can give very different values."], "substrate": {"formula": "HfO2", "space_group": "P4_2/nmc", "lattice_lengths_A": [3.564, 3.564, 5.152], "face": "(001)", "cells_in_the_ending": 1, "outer_planes_before_relaxing": "O, Hf at 1.0 Å, O at 2.1 Å, O at 2.6 Å", "on_the_relaxed_bare_face": "each element's outermost atom lies at a depth of 0.0 Å for O and 0.9 Å for Hf", "hse06_gap_eV": 6.3, "r2scan_rvv10_gap_without_spin_orbit_coupling_eV": 5.16, "spin_orbit_coupling_included": true, "bare_ionisation_energy_eV": 9.07, "bare_electron_affinity_eV": 2.77}, "film": {"formula": "BN", "space_group": "P6_3/mmc", "lattice_lengths_A": [2.502, 2.502, 6.471], "face": "(0001)", "cells_in_the_ending": 1, "outer_planes_before_relaxing": "BN, BN at 3.2 Å", "on_the_relaxed_bare_face": "each element's outermost atom lies at a depth of 0.0 Å for N and 0.1 Å for B", "note": "The lattice lengths are the unstrained crystal's, and the bare levels the strained film's.", "hse06_gap_eV": 5.52, "r2scan_rvv10_gap_without_spin_orbit_coupling_eV": 4.72, "spin_orbit_coupling_included": false, "bare_ionisation_energy_eV": 6.5, "bare_electron_affinity_eV": 0.98}, "fit": "12 cells of BN(0001) on 5 of HfO₂(001), with [11-20] along [110], in 63.5 Å² and 249 atoms; the film is strained by +0.7% and −3.1% in the plane and −0.4% along its normal", "values": {"valence_offset_eV": 2.5, "conduction_offset_eV": 1.71, "work_of_separation_J_per_m2": 0.33, "shortest_distance_across_A": 2.77, "interface_dipole_eV": -0.08, "alignment": "staggered (type II), with the lower conduction edge in HfO₂ and the higher valence edge in BN"}, "standard_errors": {}, "definitions": {"valence_offset_eV": "The film's valence edge less the substrate's.", "conduction_offset_eV": "The film's conduction edge less the substrate's.", "work_of_separation_J_per_m2": "The energy to part the interface into two relaxed slabs, with the film still strained.", "shortest_distance_across_A": "The shortest distance between an atom of the substrate and one of the film.", "interface_dipole_eV": "How far joining raises the film's levels against the substrate's, from where a common vacuum level puts them."}, "search": ["the learned potential PET-MAD, with D3's dispersion, relaxed 32 placings, and has a work of separation of 0.37 J/m² for this one", "HfO₂ ends, before relaxing and in one cell of its face, in O, Hf at 1.0 Å, O at 2.1 Å, O at 2.6 Å", "BN ends, before relaxing and in one cell of its face, in BN, BN at 3.2 Å"], "other_endings": [], "bonding": "shortest distance across 2.77 Å (B–O, the film's atom first); contacts within 1.17 times their covalent radii and 0.7 Å of both atoms' shortest: none", "structure": {"cell_A": [[3.564, 3.564, 0.0], [-10.693, 7.128, 0.0], [0.0, 0.0, 50.4]], "symbols": "O Hf O O Hf O O Hf O O Hf O O Hf O O Hf O O Hf O O Hf O O Hf O O Hf O O Hf O O Hf O O Hf O O Hf O O Hf O O Hf O O Hf O O Hf O O Hf O O Hf O O Hf O O Hf O O Hf O O Hf O O Hf O O Hf O O Hf O O Hf O O Hf O O Hf O O Hf O O Hf O O Hf O O Hf O O Hf O B N B N B N B N B N B N B N B N B N B N B N B N B N B N B N B N B N B N B N B N B N B N B N B N B N B N B N B N B N B N B N B N B N B N B N B N B N B N B N B N B N B N B N B N B N B N B N B N B N B N B N B N B N B N B N B N B N B N B N B N B N B N B N B N B N B N B N B N B N B N B N B N", "substrate_atoms": 105, "positions_from_the_learned_potential_A": [[-5.37, 7.14, 6.66], [-5.37, 8.92, 7.61], [-7.15, 8.92, 8.54], [-5.37, 7.14, 9.27], [-7.15, 7.13, 10.25], [-7.13, 8.91, 11.24], [-5.34, 7.13, 11.84], [-5.35, 8.91, 12.86], [-7.13, 8.91, 13.89], [-5.35, 7.13, 14.39], [-7.13, 7.13, 15.43], [-7.13, 8.91, 16.47], [-5.35, 7.13, 16.97], [-5.35, 8.91, 18.01], [-7.13, 8.94, 19.04], [-5.34, 7.15, 19.63], [-7.14, 7.13, 20.61], [-7.05, 8.91, 21.6], [-5.22, 7.13, 22.36], [-5.17, 8.92, 23.27], [-6.97, 8.92, 24.22], [-1.81, 3.57, 6.66], [-1.8, 5.35, 7.61], [-3.59, 5.36, 8.54], [-1.8, 3.57, 9.27], [-3.59, 3.56, 10.25], [-3.57, 5.35, 11.24], [-1.78, 3.56, 11.84], [-1.78, 5.35, 12.86], [-3.56, 5.35, 13.89], [-1.78, 3.56, 14.39], [-3.56, 3.56, 15.43], [-3.56, 5.35, 16.47], [-1.78, 3.56, 16.97], [-1.78, 5.35, 18.01], [-3.56, 5.38, 19.04], [-1.78, 3.59, 19.62], [-3.56, 3.58, 20.62], [-3.47, 5.36, 21.62], [-1.66, 3.57, 22.32], [-1.61, 5.35, 23.25], [-3.39, 5.37, 24.24], [-1.81, 7.14, 6.66], [-5.37, 5.35, 7.61], [-7.15, 5.36, 8.54], [-1.8, 7.14, 9.27], [-3.59, 7.13, 10.25], [-7.13, 5.35, 11.24], [-5.34, 3.56, 11.84], [-5.35, 5.35, 12.86], [-7.13, 5.35, 13.89], [-5.35, 3.56, 14.39], [-3.56, 7.13, 15.43], [-7.13, 5.35, 16.47], [-5.35, 3.56, 16.97], [-5.35, 5.35, 18.01], [-7.13, 5.37, 19.04], [-5.34, 3.59, 19.64], [-3.57, 7.14, 20.61], [-7.07, 5.35, 21.62], [-5.2, 3.58, 22.36], [-5.16, 5.35, 23.29], [-6.97, 5.35, 24.24], [-8.94, 7.14, 6.66], [1.76, 1.79, 7.61], [-0.02, 1.79, 8.54], [-8.93, 7.14, 9.27], [3.54, 3.56, 10.25], [-0.0, 1.78, 11.24], [-8.91, 7.13, 11.84], [1.78, 1.78, 12.86], [0.0, 1.78, 13.89], [-8.91, 7.13, 14.39], [0.0, 0.0, 15.43], [0.0, 1.78, 16.47], [-8.91, 7.13, 16.97], [1.78, 1.78, 18.01], [0.0, 1.8, 19.03], [-8.9, 7.15, 19.63], [3.56, 3.56, 20.6], [0.06, 1.79, 21.58], [-8.79, 7.13, 22.34], [-8.72, 8.92, 23.24], [0.16, 1.8, 24.18], [1.76, 3.57, 6.66], [-1.8, 1.79, 7.61], [-0.02, 5.36, 8.54], [1.76, 3.57, 9.27], [-0.02, 3.56, 10.25], [-0.0, 5.35, 11.24], [1.78, 3.56, 11.84], [-1.78, 1.78, 12.86], [0.0, 5.35, 13.89], [1.78, 3.56, 14.39], [0.0, 3.56, 15.43], [0.0, 5.35, 16.47], [1.78, 3.56, 16.97], [-1.78, 1.78, 18.01], [-0.0, 5.37, 19.03], [1.79, 3.59, 19.61], [-0.0, 3.57, 20.6], [0.08, 5.36, 21.59], [1.9, 3.56, 22.31], [-1.61, 1.79, 23.22], [0.17, 5.34, 24.2], [-7.05, 5.39, 43.74], [-6.64, 6.76, 43.73], [-6.68, 6.79, 40.42], [-7.09, 5.41, 40.42], [-7.07, 5.4, 37.1], [-6.66, 6.78, 37.1], [-6.67, 6.78, 33.87], [-7.07, 5.4, 33.87], [-7.04, 5.39, 30.74], [-6.64, 6.77, 30.72], [-6.62, 6.78, 27.38], [-7.02, 5.4, 27.5], [-5.26, 7.17, 43.74], [-4.86, 8.54, 43.73], [-4.9, 8.57, 40.42], [-5.31, 7.19, 40.42], [-5.29, 7.18, 37.1], [-4.88, 8.56, 37.1], [-4.88, 8.56, 33.87], [-5.29, 7.19, 33.87], [-5.26, 7.17, 30.74], [-4.86, 8.55, 30.72], [-4.83, 8.56, 27.39], [-5.24, 7.18, 27.43], [-4.67, 4.79, 43.74], [-4.27, 6.17, 43.73], [-4.31, 6.19, 40.42], [-4.71, 4.82, 40.42], [-4.69, 4.81, 37.1], [-4.29, 6.18, 37.1], [-4.29, 6.19, 33.87], [-4.69, 4.81, 33.87], [-4.66, 4.79, 30.69], [-4.26, 6.16, 30.75], [-4.24, 6.18, 27.4], [-4.64, 4.8, 27.35], [-0.51, 5.98, 43.74], [-3.67, 3.79, 43.73], [-3.71, 3.82, 40.42], [-0.55, 6.01, 40.42], [-0.53, 5.99, 37.1], [-3.69, 3.81, 37.1], [-3.7, 3.81, 33.87], [-0.54, 6.0, 33.87], [-0.51, 5.98, 30.45], [-3.66, 3.79, 30.54], [-3.65, 3.81, 27.15], [-0.49, 6.0, 27.07], [-2.89, 6.57, 43.74], [-6.05, 4.39, 43.73], [-6.09, 4.41, 40.42], [-2.93, 6.6, 40.42], [-2.91, 6.59, 37.1], [-6.07, 4.4, 37.1], [-6.07, 4.4, 33.87], [-2.91, 6.59, 33.87], [-2.88, 6.57, 30.68], [-6.04, 4.38, 30.75], [-6.02, 4.4, 27.42], [-2.86, 6.58, 27.39], [-2.29, 4.2, 43.74], [-1.89, 5.57, 43.73], [-1.93, 5.6, 40.42], [-2.34, 4.22, 40.42], [-2.32, 4.21, 37.1], [-1.91, 5.59, 37.1], [-1.91, 5.59, 33.87], [-2.32, 4.22, 33.87], [-2.29, 4.2, 30.44], [-1.88, 5.57, 30.55], [-1.87, 5.59, 27.17], [-2.27, 4.21, 27.06], [-1.7, 1.82, 43.74], [-1.3, 3.2, 43.73], [-1.34, 3.22, 40.42], [-1.74, 1.85, 40.42], [-1.72, 1.84, 37.1], [-1.32, 3.21, 37.1], [-1.32, 3.22, 33.87], [-1.72, 1.84, 33.87], [-1.7, 1.82, 30.24], [-1.29, 3.2, 30.27], [-1.27, 3.22, 26.93], [-1.67, 1.84, 26.86], [0.08, 3.6, 43.74], [0.49, 4.98, 43.73], [0.45, 5.01, 40.42], [0.04, 3.63, 40.42], [0.06, 3.62, 37.1], [0.46, 5.0, 37.1], [0.46, 5.0, 33.87], [0.06, 3.62, 33.87], [0.09, 3.6, 30.24], [0.49, 4.98, 30.27], [0.5, 5.0, 26.9], [0.11, 3.62, 26.9], [0.68, 1.23, 43.74], [1.08, 2.6, 43.73], [1.04, 2.63, 40.42], [0.63, 1.25, 40.42], [0.65, 1.24, 37.1], [1.06, 2.62, 37.1], [1.06, 2.62, 33.87], [0.65, 1.24, 33.87], [0.68, 1.22, 30.31], [1.09, 2.6, 30.24], [1.11, 2.61, 26.92], [0.71, 1.23, 27.01], [-5.86, 9.54, 43.74], [-9.02, 7.36, 43.73], [-9.06, 7.38, 40.42], [-5.9, 9.57, 40.42], [-5.88, 9.56, 37.1], [-9.04, 7.37, 37.1], [-9.04, 7.37, 33.87], [-5.88, 9.56, 33.87], [-5.85, 9.54, 30.57], [-9.01, 7.36, 30.48], [-8.99, 7.37, 27.14], [-5.83, 9.55, 27.21], [2.46, 3.01, 43.74], [-0.7, 0.82, 43.73], [-0.74, 0.85, 40.42], [2.42, 3.04, 40.42], [2.44, 3.02, 37.1], [-0.72, 0.84, 37.1], [-0.73, 0.84, 33.87], [2.43, 3.03, 33.87], [2.47, 3.0, 30.31], [-0.69, 0.82, 30.24], [-0.67, 0.83, 26.9], [2.49, 3.01, 26.92], [-7.64, 7.76, 43.74], [-7.24, 9.14, 43.73], [-7.28, 9.16, 40.42], [-7.68, 7.79, 40.42], [-7.66, 7.78, 37.1], [-7.26, 9.15, 37.1], [-7.26, 9.16, 33.87], [-7.67, 7.78, 33.87], [-7.64, 7.76, 30.57], [-7.23, 9.14, 30.48], [-7.2, 9.14, 27.08], [-7.61, 7.77, 27.22]], "relaxed_positions_A": [[-5.37, 7.14, 6.66], [-5.37, 8.92, 7.61], [-7.15, 8.92, 8.54], [-5.37, 7.14, 9.27], [-7.15, 7.13, 10.25], [-7.13, 8.91, 11.24], [-5.34, 7.13, 11.84], [-5.35, 8.91, 12.86], [-7.13, 8.91, 13.89], [-5.35, 7.13, 14.39], [-7.13, 7.13, 15.43], [-7.13, 8.91, 16.47], [-5.35, 7.13, 16.97], [-5.35, 8.91, 18.01], [-7.13, 8.92, 19.02], [-5.34, 7.14, 19.62], [-7.13, 7.13, 20.61], [-7.06, 8.92, 21.58], [-5.21, 7.14, 22.33], [-5.17, 8.92, 23.27], [-6.97, 8.9, 24.19], [-1.81, 3.57, 6.66], [-1.8, 5.35, 7.61], [-3.59, 5.36, 8.54], [-1.8, 3.57, 9.27], [-3.59, 3.56, 10.25], [-3.57, 5.35, 11.24], [-1.78, 3.56, 11.84], [-1.78, 5.35, 12.86], [-3.56, 5.35, 13.89], [-1.78, 3.56, 14.39], [-3.56, 3.56, 15.43], [-3.56, 5.35, 16.47], [-1.78, 3.56, 16.97], [-1.78, 5.35, 18.01], [-3.56, 5.36, 19.02], [-1.78, 3.57, 19.61], [-3.56, 3.57, 20.62], [-3.45, 5.36, 21.59], [-1.67, 3.56, 22.31], [-1.64, 5.35, 23.23], [-3.42, 5.37, 24.19], [-1.81, 7.14, 6.66], [-5.37, 5.35, 7.61], [-7.15, 5.36, 8.54], [-1.8, 7.14, 9.27], [-3.59, 7.13, 10.25], [-7.13, 5.35, 11.24], [-5.34, 3.56, 11.84], [-5.35, 5.35, 12.86], [-7.13, 5.35, 13.89], [-5.35, 3.56, 14.39], [-3.56, 7.13, 15.43], [-7.13, 5.35, 16.47], [-5.35, 3.56, 16.97], [-5.35, 5.35, 18.01], [-7.13, 5.36, 19.03], [-5.34, 3.58, 19.62], [-3.56, 7.14, 20.61], [-7.03, 5.36, 21.6], [-5.2, 3.59, 22.33], [-5.19, 5.36, 23.26], [-6.97, 5.36, 24.22], [-8.94, 7.14, 6.66], [1.76, 1.79, 7.61], [-0.02, 1.79, 8.54], [-8.93, 7.14, 9.27], [3.54, 3.56, 10.25], [-0.0, 1.78, 11.24], [-8.91, 7.13, 11.84], [1.78, 1.78, 12.86], [0.0, 1.78, 13.89], [-8.91, 7.13, 14.39], [0.0, 0.0, 15.43], [0.0, 1.78, 16.47], [-8.91, 7.13, 16.97], [1.78, 1.78, 18.01], [0.0, 1.79, 19.02], [-8.91, 7.14, 19.61], [3.56, 3.58, 20.61], [0.11, 1.79, 21.58], [-8.78, 7.13, 22.32], [-8.74, 8.92, 23.23], [0.17, 1.8, 24.16], [1.76, 3.57, 6.66], [-1.8, 1.79, 7.61], [-0.02, 5.36, 8.54], [1.76, 3.57, 9.27], [-0.02, 3.56, 10.25], [-0.0, 5.35, 11.24], [1.78, 3.56, 11.84], [-1.78, 1.78, 12.86], [0.0, 5.35, 13.89], [1.78, 3.56, 14.39], [0.0, 3.56, 15.43], [0.0, 5.35, 16.47], [1.78, 3.56, 16.97], [-1.78, 1.78, 18.01], [-0.0, 5.35, 19.02], [1.79, 3.58, 19.61], [-0.0, 3.57, 20.6], [0.06, 5.35, 21.57], [1.92, 3.59, 22.32], [-1.63, 1.79, 23.26], [0.13, 5.34, 24.16], [-7.05, 5.41, 43.67], [-6.65, 6.79, 43.67], [-6.69, 6.81, 40.35], [-7.1, 5.43, 40.35], [-7.08, 5.42, 37.04], [-6.67, 6.8, 37.03], [-6.67, 6.8, 33.81], [-7.08, 5.43, 33.81], [-7.03, 5.37, 30.71], [-6.62, 6.75, 30.69], [-6.63, 6.78, 27.42], [-7.03, 5.41, 27.52], [-5.27, 7.19, 43.67], [-4.87, 8.57, 43.67], [-4.91, 8.59, 40.35], [-5.31, 7.22, 40.35], [-5.3, 7.2, 37.04], [-4.89, 8.58, 37.03], [-4.89, 8.58, 33.81], [-5.3, 7.21, 33.81], [-5.24, 7.16, 30.71], [-4.84, 8.54, 30.69], [-4.85, 8.57, 27.42], [-5.25, 7.19, 27.45], [-4.68, 4.81, 43.67], [-4.27, 6.19, 43.67], [-4.31, 6.22, 40.35], [-4.72, 4.84, 40.35], [-4.7, 4.83, 37.04], [-4.3, 6.21, 37.03], [-4.3, 6.21, 33.81], [-4.7, 4.83, 33.81], [-4.65, 4.78, 30.65], [-4.24, 6.15, 30.7], [-4.25, 6.19, 27.42], [-4.65, 4.81, 27.37], [-0.52, 6.0, 43.67], [-3.68, 3.81, 43.67], [-3.72, 3.84, 40.35], [-0.56, 6.03, 40.35], [-0.54, 6.02, 37.04], [-3.7, 3.83, 37.03], [-3.7, 3.83, 33.81], [-0.55, 6.02, 33.81], [-0.49, 5.97, 30.43], [-3.65, 3.78, 30.52], [-3.66, 3.81, 27.17], [-0.5, 6.0, 27.08], [-2.9, 6.6, 43.67], [-6.06, 4.41, 43.67], [-6.1, 4.43, 40.35], [-2.94, 6.62, 40.35], [-2.92, 6.61, 37.04], [-6.08, 4.42, 37.03], [-6.08, 4.43, 33.81], [-2.92, 6.61, 33.81], [-2.86, 6.56, 30.65], [-6.02, 4.37, 30.7], [-6.03, 4.41, 27.45], [-2.87, 6.59, 27.4], [-2.3, 4.22, 43.67], [-1.9, 5.6, 43.67], [-1.94, 5.62, 40.35], [-2.34, 4.25, 40.35], [-2.33, 4.23, 37.04], [-1.92, 5.61, 37.03], [-1.92, 5.61, 33.81], [-2.33, 4.24, 33.81], [-2.27, 4.18, 30.43], [-1.87, 5.56, 30.52], [-1.88, 5.6, 27.19], [-2.28, 4.22, 27.06], [-1.71, 1.84, 43.67], [-1.3, 3.22, 43.67], [-1.34, 3.25, 40.35], [-1.75, 1.87, 40.35], [-1.73, 1.86, 37.04], [-1.33, 3.24, 37.03], [-1.33, 3.24, 33.81], [-1.73, 1.86, 33.81], [-1.68, 1.81, 30.23], [-1.28, 3.19, 30.26], [-1.28, 3.22, 26.91], [-1.69, 1.84, 26.81], [0.07, 3.63, 43.67], [0.48, 5.0, 43.67], [0.44, 5.03, 40.35], [0.03, 3.65, 40.35], [0.05, 3.64, 37.04], [0.46, 5.02, 37.03], [0.45, 5.02, 33.81], [0.05, 3.64, 33.81], [0.1, 3.59, 30.23], [0.5, 4.97, 30.26], [0.49, 5.01, 26.89], [0.1, 3.63, 26.87], [0.67, 1.25, 43.67], [1.07, 2.63, 43.67], [1.03, 2.65, 40.35], [0.63, 1.28, 40.35], [0.64, 1.26, 37.04], [1.05, 2.64, 37.03], [1.05, 2.64, 33.81], [0.64, 1.27, 33.81], [0.7, 1.21, 30.31], [1.1, 2.59, 30.23], [1.09, 2.62, 26.91], [0.69, 1.24, 27.01], [-5.87, 9.57, 43.67], [-9.03, 7.38, 43.67], [-9.07, 7.4, 40.35], [-5.91, 9.59, 40.35], [-5.89, 9.58, 37.04], [-9.05, 7.39, 37.03], [-9.05, 7.4, 33.81], [-5.89, 9.58, 33.81], [-5.84, 9.53, 30.56], [-9.0, 7.35, 30.48], [-9.0, 7.38, 27.17], [-5.84, 9.56, 27.24], [2.45, 3.03, 43.67], [-0.71, 0.84, 43.67], [-0.75, 0.87, 40.35], [2.41, 3.06, 40.35], [2.43, 3.05, 37.04], [-0.73, 0.86, 37.03], [-0.73, 0.86, 33.81], [2.43, 3.05, 33.81], [2.48, 2.99, 30.31], [-0.68, 0.81, 30.23], [-0.68, 0.84, 26.89], [2.48, 3.02, 26.91], [-7.65, 7.78, 43.67], [-7.24, 9.16, 43.67], [-7.28, 9.19, 40.35], [-7.69, 7.81, 40.35], [-7.67, 7.8, 37.04], [-7.27, 9.18, 37.03], [-7.27, 9.18, 33.81], [-7.67, 7.8, 33.81], [-7.62, 7.75, 30.56], [-7.22, 9.13, 30.48], [-7.22, 9.16, 27.12], [-7.63, 7.78, 27.26]], "largest_force_eV_per_A": 0.07}, "run_times": ["structure search with the learned potential PET-MAD and D3 (249 atoms): 977 s on 16 vCPUs (AMD EPYC).", "r²SCAN+rVV10 potentials and edges of a bulk crystal in our DFT code, 2 runs (4 to 6 atoms): 3 to 4 s each on 16 vCPUs (AMD EPYC).", "HSE06 band edges of a bulk crystal in our DFT code, 2 runs (4 to 6 atoms): 4 to 7 s each on 16 vCPUs (AMD EPYC).", "r²SCAN+rVV10 relaxation of a slab in our DFT code, 3 runs (105 to 249 atoms): 84 to 641 s each on 16 vCPUs (AMD EPYC, Intel Xeon).", "r²SCAN+rVV10 single point of a slab in our DFT code, 3 runs (105 to 249 atoms): 49 to 227 s each on 16 vCPUs (AMD EPYC)."]}